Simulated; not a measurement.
{"formula": "Nb4S9Br8", "space_group": "I4mm", "property": "Bader charges", "method": {"name": "r²SCAN+rVV10, with Bader's analysis of the density", "program": "our DFT code", "known_error": "In our tests on over 100 crystals, our DFT code's and VASP's mean charges of an element differed by 0.01 e in the median, and by about 0.3 e at most, in perchlorates, where our DFT code's match a calculation with all the electrons."}, "notes": ["Sites are numbered by element in the order of the structure's list, and are given only where an element's atoms differ by 0.05 e or more.", "A Bader charge is not an oxidation state: in a salt it's usually smaller, and in an alloy it also counts how the atoms share the space.", "Our own script averages the atoms' charges, and gives any maximum of the density on a bond between two like atoms of a non-metal or metalloid to those atoms."], "caution": "The crystal's structure or ground state is in some doubt; see the notes after the results.", "values": {"mean_charges_e": {"Nb": 1.93, "S": -0.45, "Br": -0.46}, "charges_of_unlike_sites_e": {"S1": -1.12, "S2": -0.37, "S3": -0.37}, "mean_basin_volumes_Å3": {"Nb": 12.0, "S": 24.7, "Br": 36.8}}, "structure": {"cell": {"a": 12.776, "c": 6.954}, "sites": [["Nb", "8d", 0.1841, 0, 0], ["S", "2a", 0, 0, 0.109], ["S", "8c", 0.1357, 0.1357, 0.7559], ["S", "8c", 0.1977, 0.1977, 0.0026], ["Br", "8d", 0.2336, 0, 0.3479], ["Br", "8d", 0.3615, 0, 0.852]], "relaxed_in": "r²SCAN+rVV10", "starting_structure": "a guess, made by putting other elements into another crystal's structure, and relaxing or resizing it with learned potentials"}, "ground_state": {"method": "r²SCAN+rVV10", "program": "our DFT code", "energy_above_hull_meV_per_atom": 42, "magnetic_order": "none"}, "notes_on_the_results": {"notes": ["The remaining notes are on the crystal's structure and ground state.", "In our tests on crystals of molecules, so narrow a gap in r²SCAN+rVV10 was typically 25 to 40% narrower than HSE06's."]}, "run_times": {"this_property": ["Our DFT code, r²SCAN+rVV10 single point with Bader charges (21 atoms, 81 k-points): 30 s on 16 vCPUs (Intel Xeon)."]}}